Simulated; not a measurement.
{"series": "Thermal ALD from Co(tmeda)Cl2 and SiH3CH3", "what_changes": "the film or its face", "about": "These values are gathered from the members' own records, and the series may have further members that aren't given here. A pair of members is compared in the methods that have both. The methods disagree on it if two put it in opposite orders, each by more than any stated margin, and it's otherwise too close to tell if one is within that margin. Signs are counted likewise. A percentage is null where the mean size is within the margin. Agreement between methods doesn't show that they're right.", "quantities": [{"quantity": "the lowest temperature at which the precursor by itself goes on depositing its metal, or a carbide, nitride, oxide or phosphide of it, in K", "methods_and_checks": ["Our own mean-field simulations of thermal ALD on one face of the film, every 25 °C from 50 to 650 °C, with rate constants from plane-wave DFT: rev-vdW-DF2's structures and vibrations, and each functional's single points. The model has only the film's own surface and buries free carbon only where a quantity says so, so it can miss the decomposition that ends a real window. It assumes that by-products never return, so that an uphill cycle can run, that a dose of Si or B limits itself, and that just one layer of a compound film can react in a cycle, and mixes freely. It also assumes that H and a co-reactant's own species don't crowd the precursor's, though in DFT's layers they do. Many windows rest on that, so a note gives rev-vdW-DF2's value with shared crowding where it differs. Each cycle has its own list of steps, whose choice can change a carbon-bearing precursor's growth hundreds of times, and decide whether there is any. A full layer can jam, since a step's products need their whole size in it, which can give a false lack of growth. Growth can be very sensitive to those sizes: making one residue 7% smaller cut one cycle's a hundredfold, and giving fragments that differ only in H their own sizes, in place of one, moved some onsets by over 200 K, in several functionals alike. Growth counts as the film's where it's near its composition, the precursor doesn't go on depositing with its residues, and no one foreign solid stays favoured, with over one atom a nm² of its foreign elements on the face, through all the doses (in unlimited growth, the precursor's) of the last cycle, or of most of the last ones where they swing. One usually is after some dose, so a real film may be impure. Growth doesn't count as self-limited where a longer dose of the precursor, or of a co-reactant with Al or Zn, was found to raise the deposit steeply, to several layers. All four functionals put every checked deposition from a halide, a carbonyl or RuO4 too far uphill, by about half of its enthalpy's mean size, so a lack of growth, or etching, may be false even where they agree. This model missed our pass mark against published processes (70% of each outcome right, and temperatures within 50 K, better than guessing their median and 75% in order). So did an earlier version, whose cases guided its changes. It ran at its own doses, on flat faces, and is fitted to no case, but wasn't built blind to any. Growth counted, self-limited or not, at any temperature that the paper tried, unless one foreign solid stayed favoured. The figures are rev-vdW-DF2's. Its new cases are too few for a pass. Of 6 processes that grew the metal, it grew it in 3, but all of those are just old cases with one more dose. In 6 that grew an oxide or a nitride, it grew no metal, but nothing else either. For 7 precursors, its temperatures of decomposition were a mean 219 K from the published ones (42% of the absolute temperature; +162 K with its sign), or 120 K (23%; +40 K) if their carbon can become graphite, against 85 K for guessing their median. Many of the published ones are only upper bounds, and one is disputed. On the old cases, which are no test of the changes, it grew the metal in 19 of the 24 that did (RPBE in 4, and rev-vdW-DF2 in 2 if every adsorbate crowds every other), and wrongly in 3 of the 11 that didn't. It was off by 78 K (16%; +58 K) in 18 lowest reported temperatures of growth, against 47 K for guessing, and by 267 K (50%; +255 K) in 8 of decomposition, or 126 K (24%; +37 K) with graphite, against 86 K. Temperatures outside 50 to 650 °C count as those ends, and without graphite 9 of the 15 precursors didn't decompose below 650 °C. Most of the processes that grew the metal burn the ligands of Ru, Rh or Ir, and none confirms the model's growth from a chloride, or of a silicide or an aluminide. The model also missed our pass mark on published processes for Co, Cu, Ni, Pt, W and four nitrides, with no silicide or aluminide among them. They were listed beforehand, but the model was then changed after runs on closely related cycles, and a few weren't calculated. In rev-vdW-DF2 it grew the metal in 13 of 15 that did (7 if every adsorbate crowds every other, and 4 in RPBE), though two of those were only a Cu precursor's own decomposition. The count stayed at 13 until more of nitrogen's steps were added, which made it 14, but that came after these results had been seen, so the gain is no test. It grew the metal in just 2 of 12 more that had been set aside as poorer tests. It grew a conducting nitride in 2 of 10 that did, and only from 450 °C. Of 28 that gave an oxide, another nitride or nothing, it wrongly grew the conductor in 11 (4 with that crowding), and nothing in 14. With O₂ or O₃ as the only co-reactant, all 12 processes of Co, Cu, Ni and W really gave oxides, but it gave the metal in 7. It was off by a mean 122 K (23% of the absolute temperature; +89 K with its sign) in 11 lowest reported temperatures of growth, most of all on the nitrides, against 79 K for guessing their median. In 11 temperatures of decomposition, many only bounds and none on Cu or Ni, it was off by 264 K (51%; +264 K), or 135 K (26%; +84 K) with graphite, against 66 K. Those figures count as 650 °C the 2 that didn't grow below that, and the 7 that didn't decompose (1 with graphite)."], "members": [{"member": "CoSi(100)", "note": "No temperature can be given in r²SCAN+rVV10 and RPBE. Any metal from the precursor by itself grows at this compound face's rates, though it would soon cover the face, so such growth may be false. As the precursor lands, a ligand already lets go of much of its hold on the metal, so its binding includes that, and its first barriers aren't those of the whole molecule. Whether a search finds such a form is partly chance, and can make similar precursors' binding differ by over 2 eV. The precursor's carbon has no sink in the model's main runs, so any that stays shuts the face, and limits the growth by assumption. A lack of deposition by the precursor alone, or a window's upper end, is therefore no sign that it's stable. In the other limit, if its carbon can also become graphite with no barrier, which may be too easy, the precursor alone first goes on depositing at 525 °C in rev-vdW-DF2.", "optB88-vdW": 823.0}, {"member": "CoSi₂(110)", "note": "No temperature can be given in r²SCAN+rVV10 and RPBE. Any metal from the precursor by itself grows at this compound face's rates, though it would soon cover the face, so such growth may be false. The precursor's carbon has no sink in the model's main runs, so any that stays shuts the face, and limits the growth by assumption. A lack of deposition by the precursor alone, or a window's upper end, is therefore no sign that it's stable. In the other limit, if its carbon can also become graphite with no barrier, which may be too easy, the precursor alone first goes on depositing at 400 °C in rev-vdW-DF2.", "rev-vdW-DF2": 673.0}, {"member": "CoSi₂(111)", "note": "No temperature can be given in rev-vdW-DF2, optB88-vdW and RPBE. With shared crowding, 773 K. Any metal from the precursor by itself grows at this compound face's rates, though it would soon cover the face, so such growth may be false. As the precursor lands, a ligand already lets go of much of its hold on the metal, so its binding includes that, and its first barriers aren't those of the whole molecule. Whether a search finds such a form is partly chance, and can make similar precursors' binding differ by over 2 eV. The precursor's carbon has no sink in the model's main runs, so any that stays shuts the face, and limits the growth by assumption. A lack of deposition by the precursor alone, or a window's upper end, is therefore no sign that it's stable. In the other limit, if its carbon can also become graphite with no barrier, which may be too easy, the precursor alone first goes on depositing at 450 °C in rev-vdW-DF2. Near or below the simulated amounts of Cl*, DFT's layers rebuild the face or react, so their saturation is unsure, and a real face may go on reacting.", "r²SCAN+rVV10": 748.0}]}, {"quantity": "the lowest temperature at which one dose of the precursor by itself leaves a C atom a nm² in broken ligands, in K", "methods_and_checks": ["Our own mean-field simulations of thermal ALD on one face of the film, every 25 °C from 50 to 650 °C, with rate constants from plane-wave DFT: rev-vdW-DF2's structures and vibrations, and each functional's single points. The model has only the film's own surface and buries free carbon only where a quantity says so, so it can miss the decomposition that ends a real window. It assumes that by-products never return, so that an uphill cycle can run, that a dose of Si or B limits itself, and that just one layer of a compound film can react in a cycle, and mixes freely. It also assumes that H and a co-reactant's own species don't crowd the precursor's, though in DFT's layers they do. Many windows rest on that, so a note gives rev-vdW-DF2's value with shared crowding where it differs. Each cycle has its own list of steps, whose choice can change a carbon-bearing precursor's growth hundreds of times, and decide whether there is any. A full layer can jam, since a step's products need their whole size in it, which can give a false lack of growth. Growth can be very sensitive to those sizes: making one residue 7% smaller cut one cycle's a hundredfold, and giving fragments that differ only in H their own sizes, in place of one, moved some onsets by over 200 K, in several functionals alike. Growth counts as the film's where it's near its composition, the precursor doesn't go on depositing with its residues, and no one foreign solid stays favoured, with over one atom a nm² of its foreign elements on the face, through all the doses (in unlimited growth, the precursor's) of the last cycle, or of most of the last ones where they swing. One usually is after some dose, so a real film may be impure. Growth doesn't count as self-limited where a longer dose of the precursor, or of a co-reactant with Al or Zn, was found to raise the deposit steeply, to several layers. All four functionals put every checked deposition from a halide, a carbonyl or RuO4 too far uphill, by about half of its enthalpy's mean size, so a lack of growth, or etching, may be false even where they agree. This model missed our pass mark against published processes (70% of each outcome right, and temperatures within 50 K, better than guessing their median and 75% in order). So did an earlier version, whose cases guided its changes. It ran at its own doses, on flat faces, and is fitted to no case, but wasn't built blind to any. Growth counted, self-limited or not, at any temperature that the paper tried, unless one foreign solid stayed favoured. The figures are rev-vdW-DF2's. Its new cases are too few for a pass. Of 6 processes that grew the metal, it grew it in 3, but all of those are just old cases with one more dose. In 6 that grew an oxide or a nitride, it grew no metal, but nothing else either. For 7 precursors, its temperatures of decomposition were a mean 219 K from the published ones (42% of the absolute temperature; +162 K with its sign), or 120 K (23%; +40 K) if their carbon can become graphite, against 85 K for guessing their median. Many of the published ones are only upper bounds, and one is disputed. On the old cases, which are no test of the changes, it grew the metal in 19 of the 24 that did (RPBE in 4, and rev-vdW-DF2 in 2 if every adsorbate crowds every other), and wrongly in 3 of the 11 that didn't. It was off by 78 K (16%; +58 K) in 18 lowest reported temperatures of growth, against 47 K for guessing, and by 267 K (50%; +255 K) in 8 of decomposition, or 126 K (24%; +37 K) with graphite, against 86 K. Temperatures outside 50 to 650 °C count as those ends, and without graphite 9 of the 15 precursors didn't decompose below 650 °C. Most of the processes that grew the metal burn the ligands of Ru, Rh or Ir, and none confirms the model's growth from a chloride, or of a silicide or an aluminide. The model also missed our pass mark on published processes for Co, Cu, Ni, Pt, W and four nitrides, with no silicide or aluminide among them. They were listed beforehand, but the model was then changed after runs on closely related cycles, and a few weren't calculated. In rev-vdW-DF2 it grew the metal in 13 of 15 that did (7 if every adsorbate crowds every other, and 4 in RPBE), though two of those were only a Cu precursor's own decomposition. The count stayed at 13 until more of nitrogen's steps were added, which made it 14, but that came after these results had been seen, so the gain is no test. It grew the metal in just 2 of 12 more that had been set aside as poorer tests. It grew a conducting nitride in 2 of 10 that did, and only from 450 °C. Of 28 that gave an oxide, another nitride or nothing, it wrongly grew the conductor in 11 (4 with that crowding), and nothing in 14. With O₂ or O₃ as the only co-reactant, all 12 processes of Co, Cu, Ni and W really gave oxides, but it gave the metal in 7. It was off by a mean 122 K (23% of the absolute temperature; +89 K with its sign) in 11 lowest reported temperatures of growth, most of all on the nitrides, against 79 K for guessing their median. In 11 temperatures of decomposition, many only bounds and none on Cu or Ni, it was off by 264 K (51%; +264 K), or 135 K (26%; +84 K) with graphite, against 66 K. Those figures count as 650 °C the 2 that didn't grow below that, and the 7 that didn't decompose (1 with graphite)."], "members": [{"member": "CoSi(100)", "note": "None up to 923 K in RPBE. Any metal from the precursor by itself grows at this compound face's rates, though it would soon cover the face, so such growth may be false. As the precursor lands, a ligand already lets go of much of its hold on the metal, so its binding includes that, and its first barriers aren't those of the whole molecule. Whether a search finds such a form is partly chance, and can make similar precursors' binding differ by over 2 eV. The precursor's carbon has no sink in the model's main runs, so any that stays shuts the face, and limits the growth by assumption. A lack of deposition by the precursor alone, or a window's upper end, is therefore no sign that it's stable. In the other limit, if its carbon can also become graphite with no barrier, which may be too easy, the precursor alone first goes on depositing at 525 °C in rev-vdW-DF2.", "rev-vdW-DF2": 423.0, "optB88-vdW": 473.0}, {"member": "CoSi₂(110)", "note": "None up to 923 K in RPBE. Perhaps lower in rev-vdW-DF2 and r²SCAN+rVV10. Any metal from the precursor by itself grows at this compound face's rates, though it would soon cover the face, so such growth may be false. The precursor's carbon has no sink in the model's main runs, so any that stays shuts the face, and limits the growth by assumption. A lack of deposition by the precursor alone, or a window's upper end, is therefore no sign that it's stable. In the other limit, if its carbon can also become graphite with no barrier, which may be too easy, the precursor alone first goes on depositing at 400 °C in rev-vdW-DF2."}, {"member": "CoSi₂(111)", "note": "None up to 923 K in r²SCAN+rVV10 and RPBE. With shared crowding, 773 K. Any metal from the precursor by itself grows at this compound face's rates, though it would soon cover the face, so such growth may be false. As the precursor lands, a ligand already lets go of much of its hold on the metal, so its binding includes that, and its first barriers aren't those of the whole molecule. Whether a search finds such a form is partly chance, and can make similar precursors' binding differ by over 2 eV. The precursor's carbon has no sink in the model's main runs, so any that stays shuts the face, and limits the growth by assumption. A lack of deposition by the precursor alone, or a window's upper end, is therefore no sign that it's stable. In the other limit, if its carbon can also become graphite with no barrier, which may be too easy, the precursor alone first goes on depositing at 450 °C in rev-vdW-DF2. Near or below the simulated amounts of Cl*, DFT's layers rebuild the face or react, so their saturation is unsure, and a real face may go on reacting.", "rev-vdW-DF2": 748.0, "optB88-vdW": 823.0}]}, {"quantity": "the lowest temperature at which the precursor by itself goes on depositing if its carbon can also become graphite with no barrier, in K", "methods_and_checks": ["Our own mean-field simulations of thermal ALD on one face of the film, every 25 °C from 50 to 650 °C, with rate constants from plane-wave DFT: rev-vdW-DF2's structures and vibrations, and each functional's single points. The model has only the film's own surface and buries free carbon only where a quantity says so, so it can miss the decomposition that ends a real window. It assumes that by-products never return, so that an uphill cycle can run, that a dose of Si or B limits itself, and that just one layer of a compound film can react in a cycle, and mixes freely. It also assumes that H and a co-reactant's own species don't crowd the precursor's, though in DFT's layers they do. Many windows rest on that, so a note gives rev-vdW-DF2's value with shared crowding where it differs. Each cycle has its own list of steps, whose choice can change a carbon-bearing precursor's growth hundreds of times, and decide whether there is any. A full layer can jam, since a step's products need their whole size in it, which can give a false lack of growth. Growth can be very sensitive to those sizes: making one residue 7% smaller cut one cycle's a hundredfold, and giving fragments that differ only in H their own sizes, in place of one, moved some onsets by over 200 K, in several functionals alike. Growth counts as the film's where it's near its composition, the precursor doesn't go on depositing with its residues, and no one foreign solid stays favoured, with over one atom a nm² of its foreign elements on the face, through all the doses (in unlimited growth, the precursor's) of the last cycle, or of most of the last ones where they swing. One usually is after some dose, so a real film may be impure. Growth doesn't count as self-limited where a longer dose of the precursor, or of a co-reactant with Al or Zn, was found to raise the deposit steeply, to several layers. All four functionals put every checked deposition from a halide, a carbonyl or RuO4 too far uphill, by about half of its enthalpy's mean size, so a lack of growth, or etching, may be false even where they agree. This model missed our pass mark against published processes (70% of each outcome right, and temperatures within 50 K, better than guessing their median and 75% in order). So did an earlier version, whose cases guided its changes. It ran at its own doses, on flat faces, and is fitted to no case, but wasn't built blind to any. Growth counted, self-limited or not, at any temperature that the paper tried, unless one foreign solid stayed favoured. The figures are rev-vdW-DF2's. Its new cases are too few for a pass. Of 6 processes that grew the metal, it grew it in 3, but all of those are just old cases with one more dose. In 6 that grew an oxide or a nitride, it grew no metal, but nothing else either. For 7 precursors, its temperatures of decomposition were a mean 219 K from the published ones (42% of the absolute temperature; +162 K with its sign), or 120 K (23%; +40 K) if their carbon can become graphite, against 85 K for guessing their median. Many of the published ones are only upper bounds, and one is disputed. On the old cases, which are no test of the changes, it grew the metal in 19 of the 24 that did (RPBE in 4, and rev-vdW-DF2 in 2 if every adsorbate crowds every other), and wrongly in 3 of the 11 that didn't. It was off by 78 K (16%; +58 K) in 18 lowest reported temperatures of growth, against 47 K for guessing, and by 267 K (50%; +255 K) in 8 of decomposition, or 126 K (24%; +37 K) with graphite, against 86 K. Temperatures outside 50 to 650 °C count as those ends, and without graphite 9 of the 15 precursors didn't decompose below 650 °C. Most of the processes that grew the metal burn the ligands of Ru, Rh or Ir, and none confirms the model's growth from a chloride, or of a silicide or an aluminide. The model also missed our pass mark on published processes for Co, Cu, Ni, Pt, W and four nitrides, with no silicide or aluminide among them. They were listed beforehand, but the model was then changed after runs on closely related cycles, and a few weren't calculated. In rev-vdW-DF2 it grew the metal in 13 of 15 that did (7 if every adsorbate crowds every other, and 4 in RPBE), though two of those were only a Cu precursor's own decomposition. The count stayed at 13 until more of nitrogen's steps were added, which made it 14, but that came after these results had been seen, so the gain is no test. It grew the metal in just 2 of 12 more that had been set aside as poorer tests. It grew a conducting nitride in 2 of 10 that did, and only from 450 °C. Of 28 that gave an oxide, another nitride or nothing, it wrongly grew the conductor in 11 (4 with that crowding), and nothing in 14. With O₂ or O₃ as the only co-reactant, all 12 processes of Co, Cu, Ni and W really gave oxides, but it gave the metal in 7. It was off by a mean 122 K (23% of the absolute temperature; +89 K with its sign) in 11 lowest reported temperatures of growth, most of all on the nitrides, against 79 K for guessing their median. In 11 temperatures of decomposition, many only bounds and none on Cu or Ni, it was off by 264 K (51%; +264 K), or 135 K (26%; +84 K) with graphite, against 66 K. Those figures count as 650 °C the 2 that didn't grow below that, and the 7 that didn't decompose (1 with graphite)."], "members": [{"member": "CoSi(100)", "note": "Any metal from the precursor by itself grows at this compound face's rates, though it would soon cover the face, so such growth may be false. As the precursor lands, a ligand already lets go of much of its hold on the metal, so its binding includes that, and its first barriers aren't those of the whole molecule. Whether a search finds such a form is partly chance, and can make similar precursors' binding differ by over 2 eV. The precursor's carbon has no sink in the model's main runs, so any that stays shuts the face, and limits the growth by assumption. A lack of deposition by the precursor alone, or a window's upper end, is therefore no sign that it's stable. In the other limit, if its carbon can also become graphite with no barrier, which may be too easy, the precursor alone first goes on depositing at 525 °C in rev-vdW-DF2.", "r²SCAN+rVV10": 773.0, "optB88-vdW": 823.0, "RPBE": 873.0}, {"member": "CoSi₂(110)", "note": "No temperature can be given in RPBE. With shared crowding, none. Any metal from the precursor by itself grows at this compound face's rates, though it would soon cover the face, so such growth may be false. The precursor's carbon has no sink in the model's main runs, so any that stays shuts the face, and limits the growth by assumption. A lack of deposition by the precursor alone, or a window's upper end, is therefore no sign that it's stable. In the other limit, if its carbon can also become graphite with no barrier, which may be too easy, the precursor alone first goes on depositing at 400 °C in rev-vdW-DF2.", "rev-vdW-DF2": 673.0, "r²SCAN+rVV10": 773.0}, {"member": "CoSi₂(111)", "note": "Any metal from the precursor by itself grows at this compound face's rates, though it would soon cover the face, so such growth may be false. As the precursor lands, a ligand already lets go of much of its hold on the metal, so its binding includes that, and its first barriers aren't those of the whole molecule. Whether a search finds such a form is partly chance, and can make similar precursors' binding differ by over 2 eV. The precursor's carbon has no sink in the model's main runs, so any that stays shuts the face, and limits the growth by assumption. A lack of deposition by the precursor alone, or a window's upper end, is therefore no sign that it's stable. In the other limit, if its carbon can also become graphite with no barrier, which may be too easy, the precursor alone first goes on depositing at 450 °C in rev-vdW-DF2. Near or below the simulated amounts of Cl*, DFT's layers rebuild the face or react, so their saturation is unsure, and a real face may go on reacting.", "rev-vdW-DF2": 723.0, "r²SCAN+rVV10": 748.0, "optB88-vdW": 773.0}]}, {"quantity": "the width of the film's window of self-limited growth up to 400 °C, in K (25 for each temperature in it)", "methods_and_checks": ["Our own mean-field simulations of thermal ALD on one face of the film, every 25 °C from 50 to 650 °C, with rate constants from plane-wave DFT: rev-vdW-DF2's structures and vibrations, and each functional's single points. The model has only the film's own surface and buries free carbon only where a quantity says so, so it can miss the decomposition that ends a real window. It assumes that by-products never return, so that an uphill cycle can run, that a dose of Si or B limits itself, and that just one layer of a compound film can react in a cycle, and mixes freely. It also assumes that H and a co-reactant's own species don't crowd the precursor's, though in DFT's layers they do. Many windows rest on that, so a note gives rev-vdW-DF2's value with shared crowding where it differs. Each cycle has its own list of steps, whose choice can change a carbon-bearing precursor's growth hundreds of times, and decide whether there is any. A full layer can jam, since a step's products need their whole size in it, which can give a false lack of growth. Growth can be very sensitive to those sizes: making one residue 7% smaller cut one cycle's a hundredfold, and giving fragments that differ only in H their own sizes, in place of one, moved some onsets by over 200 K, in several functionals alike. Growth counts as the film's where it's near its composition, the precursor doesn't go on depositing with its residues, and no one foreign solid stays favoured, with over one atom a nm² of its foreign elements on the face, through all the doses (in unlimited growth, the precursor's) of the last cycle, or of most of the last ones where they swing. One usually is after some dose, so a real film may be impure. Growth doesn't count as self-limited where a longer dose of the precursor, or of a co-reactant with Al or Zn, was found to raise the deposit steeply, to several layers. All four functionals put every checked deposition from a halide, a carbonyl or RuO4 too far uphill, by about half of its enthalpy's mean size, so a lack of growth, or etching, may be false even where they agree. This model missed our pass mark against published processes (70% of each outcome right, and temperatures within 50 K, better than guessing their median and 75% in order). So did an earlier version, whose cases guided its changes. It ran at its own doses, on flat faces, and is fitted to no case, but wasn't built blind to any. Growth counted, self-limited or not, at any temperature that the paper tried, unless one foreign solid stayed favoured. The figures are rev-vdW-DF2's. Its new cases are too few for a pass. Of 6 processes that grew the metal, it grew it in 3, but all of those are just old cases with one more dose. In 6 that grew an oxide or a nitride, it grew no metal, but nothing else either. For 7 precursors, its temperatures of decomposition were a mean 219 K from the published ones (42% of the absolute temperature; +162 K with its sign), or 120 K (23%; +40 K) if their carbon can become graphite, against 85 K for guessing their median. Many of the published ones are only upper bounds, and one is disputed. On the old cases, which are no test of the changes, it grew the metal in 19 of the 24 that did (RPBE in 4, and rev-vdW-DF2 in 2 if every adsorbate crowds every other), and wrongly in 3 of the 11 that didn't. It was off by 78 K (16%; +58 K) in 18 lowest reported temperatures of growth, against 47 K for guessing, and by 267 K (50%; +255 K) in 8 of decomposition, or 126 K (24%; +37 K) with graphite, against 86 K. Temperatures outside 50 to 650 °C count as those ends, and without graphite 9 of the 15 precursors didn't decompose below 650 °C. Most of the processes that grew the metal burn the ligands of Ru, Rh or Ir, and none confirms the model's growth from a chloride, or of a silicide or an aluminide. The model also missed our pass mark on published processes for Co, Cu, Ni, Pt, W and four nitrides, with no silicide or aluminide among them. They were listed beforehand, but the model was then changed after runs on closely related cycles, and a few weren't calculated. In rev-vdW-DF2 it grew the metal in 13 of 15 that did (7 if every adsorbate crowds every other, and 4 in RPBE), though two of those were only a Cu precursor's own decomposition. The count stayed at 13 until more of nitrogen's steps were added, which made it 14, but that came after these results had been seen, so the gain is no test. It grew the metal in just 2 of 12 more that had been set aside as poorer tests. It grew a conducting nitride in 2 of 10 that did, and only from 450 °C. Of 28 that gave an oxide, another nitride or nothing, it wrongly grew the conductor in 11 (4 with that crowding), and nothing in 14. With O₂ or O₃ as the only co-reactant, all 12 processes of Co, Cu, Ni and W really gave oxides, but it gave the metal in 7. It was off by a mean 122 K (23% of the absolute temperature; +89 K with its sign) in 11 lowest reported temperatures of growth, most of all on the nitrides, against 79 K for guessing their median. In 11 temperatures of decomposition, many only bounds and none on Cu or Ni, it was off by 264 K (51%; +264 K), or 135 K (26%; +84 K) with graphite, against 66 K. Those figures count as 650 °C the 2 that didn't grow below that, and the 7 that didn't decompose (1 with graphite)."], "members": [{"member": "CoSi(100)", "note": "Any metal from the precursor by itself grows at this compound face's rates, though it would soon cover the face, so such growth may be false. As the precursor lands, a ligand already lets go of much of its hold on the metal, so its binding includes that, and its first barriers aren't those of the whole molecule. Whether a search finds such a form is partly chance, and can make similar precursors' binding differ by over 2 eV. The precursor's carbon has no sink in the model's main runs, so any that stays shuts the face, and limits the growth by assumption. A lack of deposition by the precursor alone, or a window's upper end, is therefore no sign that it's stable. In the other limit, if its carbon can also become graphite with no barrier, which may be too easy, the precursor alone first goes on depositing at 525 °C in rev-vdW-DF2. In rev-vdW-DF2 at 275 to 400 °C a dose converts or removes nearly all of the main solid in the one layer within reach, so with a deeper reach it might go on.", "rev-vdW-DF2": 0.0, "r²SCAN+rVV10": 0.0, "optB88-vdW": 0.0, "RPBE": 0.0}, {"member": "CoSi₂(110)", "note": "With shared crowding, 25 K. Any metal from the precursor by itself grows at this compound face's rates, though it would soon cover the face, so such growth may be false. The precursor's carbon has no sink in the model's main runs, so any that stays shuts the face, and limits the growth by assumption. A lack of deposition by the precursor alone, or a window's upper end, is therefore no sign that it's stable. In the other limit, if its carbon can also become graphite with no barrier, which may be too easy, the precursor alone first goes on depositing at 400 °C in rev-vdW-DF2. In rev-vdW-DF2 at 275 to 400 °C a dose converts or removes nearly all of the main solid in the one layer within reach, so with a deeper reach it might go on.", "rev-vdW-DF2": 0.0, "r²SCAN+rVV10": 0.0, "optB88-vdW": 0.0, "RPBE": 0.0}, {"member": "CoSi₂(111)", "note": "Any metal from the precursor by itself grows at this compound face's rates, though it would soon cover the face, so such growth may be false. As the precursor lands, a ligand already lets go of much of its hold on the metal, so its binding includes that, and its first barriers aren't those of the whole molecule. Whether a search finds such a form is partly chance, and can make similar precursors' binding differ by over 2 eV. The precursor's carbon has no sink in the model's main runs, so any that stays shuts the face, and limits the growth by assumption. A lack of deposition by the precursor alone, or a window's upper end, is therefore no sign that it's stable. In the other limit, if its carbon can also become graphite with no barrier, which may be too easy, the precursor alone first goes on depositing at 450 °C in rev-vdW-DF2. In rev-vdW-DF2 at 275 to 400 °C a dose converts or removes nearly all of the main solid in the one layer within reach, so with a deeper reach it might go on. Near or below the simulated amounts of Cl*, DFT's layers rebuild the face or react, so their saturation is unsure, and a real face may go on reacting.", "rev-vdW-DF2": 150.0, "optB88-vdW": 150.0, "RPBE": 0.0}]}]}